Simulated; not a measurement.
{"material": "I4/mmm TiH₂(101) on Fm-3m LiCl(100)", "family": "metals on semiconductors and insulators", "design": {"substrate": "LiCl", "film": "TiH2", "fit": 1}, "method": "One abrupt interface between two stoichiometric slabs in vacuum, at 0 K, with the film strained to the substrate. Each crystal was relaxed beforehand in r²SCAN+rVV10 in VASP. The learned potential PET-MAD ranked its faces and endings, and with D3 chose the arrangement, and but for a ferromagnet set the film's thinning and inner displacements and each slab's far face, which DFT holds as they are. r²SCAN+rVV10 in our DFT code (PAW, 480 eV, dipole correction) relaxed up to 6 Å on each side of the interface, and the same atoms of each slab alone, for up to three pairs of endings. The values are those of the pair with the highest work of separation less what its two cuts cost in the potential. Band edges are those of the unstrained bulk crystals in HSE06, plus any spin–orbit shift from r²SCAN in VASP, lined up by the atoms' potentials in each slab's middle, and followed to the interface along any field there.", "check_against_measurements": {"summary": "The barriers were compared with published measurements on 249 pairs, whatever face was measured and with a pair's two barriers related by its measured gap, and were 0.45 eV off for electrons and 0.53 for holes (root mean square), with the largest misses on wide gaps. Their differences between two substrates under one metal beat predicting none, though for electrons only narrowly without the gaps of over 5 eV, but those between two metals on one substrate didn't: they were 0.44 eV off against 0.38, though 70% of those measured at 0.2 eV or more had the right sign. The works were compared with those of 62 pairs, mostly from liquid drops on ceramics or glass and then raised by 28% (the median by which the solid metals' calculated surface energies exceed their liquids' measured surface tensions), and were 0.76 J/m² too high on average, most of all on nitrides, SiC and diamond, and their differences were worse than predicting none (1.04 against 0.54 J/m²). The dipole is unchecked. Where two metals' barriers were calculated to differ by 0.65 eV or more, the measured difference was typically a third of that, so a ranking of metals is the calculation's, and may not hold in real contacts. The 25 electron barriers that were calculated at 0.6 eV or less, with 1.5 eV or more for holes, were 0.5 eV too low on average. About a fifth of the library was added after this comparison: most of its magnets, ordered alloys and semimetals, every crystal of over 24 atoms, and those with Pr, Nd or a noble gas. Eleven electron barriers with those metals, seven of them Cr's, were then 0.77 eV off, or 0.43 without Cr on BN, which was 2.2 eV too low. Three more were stopped unfinished.", "properties": {"electron barrier": {"bar": "missed, with an error in a change of substrate of 0.63 eV, against a bar of 0.40 and 1.31 for predicting no change", "least_change_taken_as_resolved": "0.65 eV"}, "hole barrier": {"bar": "missed, with an error in a change of substrate of 0.80 eV, against a bar of 0.40 and 1.71 for predicting no change", "least_change_taken_as_resolved": "0.8 eV"}}, "failed": {"a barrier's change between two metals on one substrate": "an error of 0.44 eV, against a bar of 0.40 and 0.38 for predicting no change", "work of separation": "an error in a change of 1.04 J/m², against a bar of 0.45 and 0.54 for predicting no change"}}, "known_limit": "Against measurements of liquid metals on crystals with a gap, this method's works of separation did worse than predicting no change. They are those of ideal, clean faces, and can be many times the measured ones, above all on diamond, SiC and nitrides. Our DFT code often warns that a k-mesh, which is shifted off Γ, lacks the crystal's symmetry. For 107 bulk crystals with that warning, the HSE06 gaps were within 0.1 eV of VASP's. Its effect on the slabs is untested.", "warnings": ["Nothing tests whether the two crystals would react, or whether this interface could be grown. Other faces, endings or oxygen contents can give very different values."], "substrate": {"formula": "LiCl", "space_group": "Fm-3m", "lattice_lengths_A": [5.083, 5.083, 5.083], "face": "(100)", "cells_in_the_ending": 1, "outer_planes_before_relaxing": "LiCl, LiCl at 2.5 Å", "hse06_gap_eV": 7.89, "spin_orbit_coupling_included": false, "bare_ionisation_energy_eV": 7.85, "bare_electron_affinity_eV": -0.04}, "film": {"formula": "TiH2", "space_group": "I4/mmm", "lattice_lengths_A": [3.194, 3.194, 4.168], "face": "(101)", "cells_in_the_ending": 1, "outer_planes_before_relaxing": "H, Ti at 0.6 Å, H at 1.3 Å, H at 2.5 Å", "bare_work_function_eV": 4.34}, "fit": "5 cells of TiH₂(101) on 3 of LiCl(100), with [10-1] along [001], in 38.7 Å² and 108 atoms; the film is strained by −3.2% and −4.5% in the plane and +4.0% along its normal", "values": {"electron_barrier_eV": 3.69, "hole_barrier_eV": 4.2, "work_of_separation_J_per_m2": 0.25, "shortest_distance_across_A": 2.65, "interface_dipole_eV": 0.69}, "standard_errors": {}, "definitions": {"electron_barrier_eV": "The substrate's conduction edge less the Fermi level.", "hole_barrier_eV": "The Fermi level less the substrate's valence edge.", "work_of_separation_J_per_m2": "The energy to part the interface into two relaxed slabs, with the film still strained.", "shortest_distance_across_A": "The shortest distance between an atom of the substrate and one of the film.", "interface_dipole_eV": "How far joining raises the film's levels against the substrate's, from where a common vacuum level puts them."}, "search": ["the learned potential PET-MAD, with D3's dispersion, relaxed 32 placings, and has a work of separation of 0.46 J/m² for this one", "LiCl ends, before relaxing and in one cell of its face, in LiCl, LiCl at 2.5 Å", "TiH₂ ends, before relaxing and in one cell of its face, in H, Ti at 0.6 Å, H at 1.3 Å, H at 2.5 Å"], "other_endings": [], "bonding": "shortest distance across 2.65 Å (H–Li, the film's atom first); contacts within 1.17 times their covalent radii and 0.7 Å of both atoms' shortest: none", "structure": {"cell_A": [[3.594, 3.594, 0.0], [-7.188, 3.594, 0.0], [0.0, 0.0, 43.2]], "symbols": "Li Cl Li Cl Li Cl Li Cl Li Cl Li Cl Li Cl Li Cl Li Cl Li Cl Li Cl Li Cl Li Cl Li Cl Li Cl Li Cl Li Cl Li Cl Li Cl Li Cl Li Cl Li Cl Li Cl Li Cl H Ti H H Ti H H Ti H H Ti H H Ti H H Ti H H Ti H H Ti H H Ti H H Ti H H Ti H H Ti H H Ti H H Ti H H Ti H H Ti H H Ti H H Ti H H Ti H H Ti H", "substrate_atoms": 48, "positions_from_the_learned_potential_A": [[-1.79, 5.39, 6.93], [-3.59, 3.59, 6.76], [-3.58, 3.6, 9.3], [-1.8, 5.39, 9.36], [-1.8, 5.39, 11.88], [-3.59, 3.59, 11.88], [-3.59, 3.59, 14.42], [-1.8, 5.39, 14.42], [-1.8, 5.39, 16.96], [-3.59, 3.59, 16.96], [-3.59, 3.59, 19.5], [-1.8, 5.39, 19.5], [-1.79, 5.39, 21.92], [-3.58, 3.58, 22.1], [-3.63, 3.55, 24.53], [-1.78, 5.36, 24.78], [-5.39, 5.39, 6.93], [-3.59, 7.19, 6.76], [-7.18, 3.6, 9.3], [-5.39, 5.39, 9.36], [1.8, 1.8, 11.88], [0.0, 0.0, 11.88], [0.0, 0.0, 14.42], [1.8, 1.8, 14.42], [1.8, 1.8, 16.96], [0.0, 0.0, 16.96], [0.0, 0.0, 19.5], [1.8, 1.8, 19.5], [1.8, 1.8, 22.0], [0.0, 0.0, 22.06], [3.57, 3.59, 24.43], [1.8, 1.81, 24.52], [-1.79, 1.8, 6.93], [0.0, 3.59, 6.76], [0.01, 3.6, 9.3], [-1.8, 1.79, 9.36], [-1.8, 1.8, 11.88], [-0.0, 3.59, 11.88], [-0.0, 3.59, 14.42], [-1.8, 1.8, 14.42], [-1.8, 1.8, 16.96], [-0.0, 3.59, 16.96], [-0.0, 3.59, 19.5], [-1.8, 1.8, 19.5], [-1.81, 1.81, 21.93], [-0.02, 3.61, 22.09], [-0.04, 3.56, 24.51], [-1.83, 1.82, 24.75], [0.1, 4.45, 36.44], [-2.28, 2.07, 35.62], [-1.06, 3.29, 34.95], [-2.24, 2.11, 33.77], [-1.02, 3.34, 33.03], [0.21, 4.56, 32.31], [-0.96, 3.4, 31.11], [0.24, 4.63, 30.36], [-2.13, 2.24, 29.57], [0.26, 4.67, 28.4], [-1.39, 5.14, 27.62], [-0.78, 3.46, 26.89], [-0.62, 1.57, 36.44], [0.59, 2.79, 35.62], [1.81, 4.01, 34.95], [0.63, 2.83, 33.77], [1.86, 4.06, 33.03], [-0.51, 1.68, 32.31], [1.87, 4.08, 31.12], [-0.52, 1.73, 30.42], [0.72, 2.94, 29.72], [-0.5, 1.75, 28.51], [-2.09, 2.25, 27.63], [2.02, 4.07, 27.09], [2.25, 2.29, 36.44], [3.47, 3.5, 35.62], [1.09, 1.13, 34.95], [3.51, 3.55, 33.77], [1.14, 1.18, 33.03], [2.36, 2.4, 32.31], [1.14, 1.18, 31.13], [2.37, 2.41, 30.46], [0.01, 0.04, 29.78], [2.39, 2.43, 28.57], [0.75, 2.95, 27.87], [1.21, 1.25, 27.15], [-5.65, 3.01, 36.44], [-4.44, 4.22, 35.62], [-3.22, 5.45, 34.95], [-4.4, 4.27, 33.77], [-3.17, 5.49, 33.03], [-5.54, 3.12, 32.31], [-3.14, 5.51, 31.12], [-5.5, 3.12, 30.42], [-4.28, 4.35, 29.71], [-5.48, 3.13, 28.5], [0.03, 0.07, 27.97], [-3.15, 5.66, 27.08], [-2.78, 3.73, 36.44], [-1.56, 4.94, 35.62], [-3.94, 2.57, 34.95], [-1.52, 4.98, 33.77], [-3.89, 2.62, 33.03], [-2.67, 3.84, 32.31], [-3.82, 2.67, 31.11], [-2.6, 3.88, 30.35], [-1.39, 5.1, 29.56], [-2.56, 3.9, 28.4], [-4.28, 4.39, 27.86], [-3.76, 2.85, 26.88]], "relaxed_positions_A": [[-1.79, 5.39, 6.93], [-3.59, 3.59, 6.76], [-3.58, 3.6, 9.3], [-1.8, 5.39, 9.36], [-1.8, 5.39, 11.88], [-3.59, 3.59, 11.88], [-3.59, 3.59, 14.42], [-1.8, 5.39, 14.42], [-1.8, 5.39, 16.96], [-3.59, 3.59, 16.96], [-3.59, 3.59, 19.5], [-1.8, 5.39, 19.5], [-1.78, 5.39, 22.02], [-3.58, 3.6, 22.01], [-3.57, 3.59, 24.47], [-1.77, 5.39, 24.56], [-5.39, 5.39, 6.93], [-3.59, 7.19, 6.76], [-7.18, 3.6, 9.3], [-5.39, 5.39, 9.36], [1.8, 1.8, 11.88], [0.0, 0.0, 11.88], [0.0, 0.0, 14.42], [1.8, 1.8, 14.42], [1.8, 1.8, 16.96], [0.0, 0.0, 16.96], [0.0, 0.0, 19.5], [1.8, 1.8, 19.5], [1.81, 1.81, 22.02], [0.01, 0.01, 22.0], [3.61, 3.61, 24.39], [1.83, 1.82, 24.49], [-1.79, 1.8, 6.93], [0.0, 3.59, 6.76], [0.01, 3.6, 9.3], [-1.8, 1.79, 9.36], [-1.8, 1.8, 11.88], [0.0, 3.59, 11.88], [0.0, 3.59, 14.42], [-1.8, 1.8, 14.42], [-1.8, 1.8, 16.96], [0.0, 3.59, 16.96], [0.0, 3.59, 19.5], [-1.8, 1.8, 19.5], [-1.8, 1.81, 22.02], [0.01, 3.6, 22.01], [-0.01, 3.62, 24.46], [-1.8, 1.83, 24.56], [0.1, 4.46, 36.66], [-2.28, 2.07, 35.83], [-1.06, 3.3, 35.17], [-2.23, 2.12, 33.98], [-1.01, 3.34, 33.25], [0.21, 4.56, 32.53], [-0.98, 3.38, 31.3], [0.23, 4.6, 30.56], [-2.15, 2.22, 29.78], [0.24, 4.62, 28.57], [-1.41, 5.11, 27.83], [-0.85, 3.43, 26.98], [-0.62, 1.58, 36.66], [0.6, 2.79, 35.83], [1.82, 4.01, 35.17], [0.64, 2.83, 33.98], [1.87, 4.06, 33.25], [-0.5, 1.69, 32.53], [1.88, 4.08, 31.31], [-0.51, 1.71, 30.59], [0.72, 2.93, 29.84], [-0.5, 1.73, 28.62], [-2.12, 2.22, 27.83], [1.99, 4.08, 27.09], [2.26, 2.3, 36.66], [3.47, 3.51, 35.83], [1.1, 1.14, 35.17], [3.52, 3.55, 33.98], [1.15, 1.19, 33.25], [2.37, 2.41, 32.53], [1.16, 1.2, 31.31], [2.37, 2.41, 30.61], [0.0, 0.04, 29.88], [2.38, 2.43, 28.66], [0.74, 2.93, 27.96], [1.2, 1.24, 27.14], [-5.65, 3.02, 36.66], [-4.43, 4.23, 35.83], [-3.21, 5.45, 35.17], [-4.39, 4.27, 33.98], [-3.17, 5.5, 33.25], [-5.54, 3.13, 32.53], [-3.14, 5.51, 31.31], [-5.51, 3.13, 30.59], [-4.3, 4.35, 29.84], [-5.5, 3.14, 28.62], [0.01, 0.06, 28.02], [-3.15, 5.63, 27.08], [-2.77, 3.74, 36.66], [-1.56, 4.95, 35.83], [-3.93, 2.58, 35.17], [-1.52, 4.99, 33.98], [-3.88, 2.62, 33.25], [-2.66, 3.84, 32.53], [-3.85, 2.65, 31.3], [-2.63, 3.87, 30.56], [-1.42, 5.08, 29.77], [-2.61, 3.88, 28.56], [-4.3, 4.38, 27.95], [-3.79, 2.78, 26.98]], "largest_force_eV_per_A": 0.049}, "run_times": ["structure search with the learned potential PET-MAD and D3 (108 atoms): 151 s on 16 vCPUs (AMD EPYC).", "r²SCAN+rVV10 potentials and edges of a bulk crystal in our DFT code (2 atoms): 7 s on 16 vCPUs (AMD EPYC).", "HSE06 band edges of a bulk crystal in our DFT code (2 atoms): 4 s on 16 vCPUs (AMD EPYC).", "r²SCAN+rVV10 relaxation of a slab in our DFT code, 3 runs (48 to 108 atoms): 39 to 124 s each on 16 vCPUs (AMD EPYC, Intel Xeon).", "r²SCAN+rVV10 single point of a slab in our DFT code, 3 runs (48 to 108 atoms): 50 to 84 s each on 16 vCPUs (AMD EPYC, Intel Xeon)."]}